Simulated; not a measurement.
{"property": "how strain changes a point defect's energies", "host": "zinc-blende InP", "formula": "InP", "defect": "Cd on a site of In paired with S on a site of P", "symbol": "Cd_In–S_P", "method": "Plane-wave PAW DFT, in a supercell of 256 sites with one k-point away from Γ, Gaussian smearing of 0.01 eV and no symmetry, at 0 K and without vibrations, dispersion or spin–orbit coupling. Each charge starts from its own lowest site, structure and spin, which a search of many sites, rebonded shapes and random moves had found in r²SCAN and HSE06, without strain and with an older build. HSE06 relaxed the atoms to 0.005 eV/Å without strain, and to 0.01 at each strain of the series. DD-r²SCAN and r²SCAN each moved the atoms again, without strain. Each method has its own lattice and elastic constants, and its cutoff's middle is 390 eV in HSE06, 450 eV in DD-r²SCAN and 450 eV in r²SCAN. DD-r²SCAN is a dielectric-dependent global hybrid on r²SCAN, whose 10.3% of exact exchange is the inverse of r²SCAN's optical permittivity. Each relaxed cell was searched for lower electronic states. A strained one starts from the unstrained structure and magnetic order, so another form may come lower under strain. Dipoles come from the stress less the perfect supercell's, averaged over the defect's own symmetry.", "known_error": "Against measurements, and as a share of their mean size, HSE06 missed the volumes of 12 dopants in Si, Ge, GaAs and diamond by 20% on average, the pressure shifts of 16 levels in Si, Ge, GaAs and InP by 19%, and the traceless dipoles of 6 defects in Si and diamond by 26%, with every clear sign right. Most of those levels' shifts are largely the band's own. No other host was checked, and so no oxide or nitride.", "definitions": "Strain and stress are positive in tension. The conventional cell's a lies along x and its b in the plane of x and y, and tensors are listed as xx, yy, zz, yz, xz and xy. The elastic dipole is minus the formation energy's slope in the strain, with the atoms' chemical potentials fixed. The relaxation volume is that energy's slope in the pressure, where 1 Å³ is 6.24 meV/GPa. It's the crystal's change of volume at a fixed number of sites. An atom's listed neighbours are only its nearest, and may leave out bonds that are over about a tenth longer. Under biaxial strain the crystal is a film on the named plane with a free face, and under uniaxial stress a bar along the named direction with free sides, both by linear elasticity. Slopes are for the printed orientation under each equivalent plane or direction. The series takes at each sign the one that lowers the energy most, as if the defect could turn.", "notes": [], "host_crystal": {"space_group": "F-43m", "a_b_c_Å": {"HSE06": [5.902, 5.902, 5.902], "DD-r²SCAN": [5.892, 5.892, 5.892], "r²SCAN": [5.907, 5.907, 5.907]}, "volume_per_atom_Å3": {"HSE06": 25.7, "DD-r²SCAN": 25.57, "r²SCAN": 25.76}, "bulk_modulus_GPa": {"HSE06": 69, "DD-r²SCAN": 71, "r²SCAN": 68}, "elastic_constants_in_HSE06_GPa": {"C11": 100, "C12": 54, "C44": 47}, "band_gap_eV": {"HSE06": 1.36, "DD-r²SCAN": 1.53, "r²SCAN": 1.03}, "gap_under_pressure_meV_per_GPa": {"HSE06": 88.5, "DD-r²SCAN": 87.7, "r²SCAN": 85.5}}, "states": [{"charge": 0, "net_spin_μB": 0, "structure_in_HSE06": {"point_group_within_0.04_Å": "3m", "in_words": "One Cd has 3 P at 2.54 Å and 1 S at 2.72 Å, and lies on a site of In, which in the perfect crystal has 4 neighbours at a mean 2.56 Å. One S has 3 In at 2.60 Å and 1 Cd at 2.72 Å, and lies on a site of P, which in the perfect crystal has 4 neighbours at a mean 2.56 Å.", "nearest_atoms_Å": ["Cd 0.79 -0.79 -0.79", "S -0.79 0.79 0.79", "P -0.76 -2.21 -2.21", "P 2.21 0.76 -2.21", "P 2.21 -2.21 0.76", "In -2.26 2.26 -0.76", "In 0.76 2.26 2.26", "In -2.26 -0.76 2.26"]}, "Bader_charges_and_volumes_in_HSE06": "Cd +0.69 e and 22.1 Å³; S -0.99 e and 30.4 Å³; the perfect host's In +0.99 e and 21.4 Å³; the perfect host's P -0.99 e and 30.0 Å³", "elastic_dipole_eV": {"HSE06": [0.3, 0.3, 0.3, -0.1, 0.1, 0.1], "DD-r²SCAN": [0.2, 0.2, 0.2, -0.1, 0.1, 0.1], "r²SCAN": [0.1, 0.1, 0.1, -0.1, 0.1, 0.1]}, "relaxation_volume_Å3": {"HSE06": 0.8, "DD-r²SCAN": 0.5, "r²SCAN": 0.3}, "slopes_of_the_formation_energy": {"meV_per_%_of_biaxial_strain": {"(0 0 1), (0 1 0), (1 0 0)": {"HSE06": -3, "DD-r²SCAN": -2, "r²SCAN": -1}}, "meV_per_%_of_strain_under_uniaxial_stress": {"[1 1 0], [0 1 -1], [1 0 1]": {"HSE06": -2, "DD-r²SCAN": -2, "r²SCAN": -2}, "[1 -1 0], [1 0 -1], [0 1 1]": {"HSE06": -1, "DD-r²SCAN": 0, "r²SCAN": 0}}}}], "agreement_of_the_methods": "Each of the defect's volumes and slopes has 3 methods. Of the 1 that aren't close to zero, they agree on every sign, and their range is a median 59% of the largest size.", "series_in_HSE06": {"hydrostatic_pressure": {"volume_change_%": [-1.5, 0.0, 1.5], "pressure_GPa": [1.08, 0.0, -1.0], "band_gap_eV": [1.456, 1.364, 1.272], "charge_0": {"change_in_formation_energy_meV": [4, 0, -6], "mean_distance_from_Cd_to_its_3_nearest_P_Å": [2.528, 2.54, 2.552], "mean_distance_from_S_to_its_3_nearest_In_Å": [2.585, 2.599, 2.612]}}, "biaxial_strain_on_(0 0 1)_unless_another_is_named": {"strain_%": [-2.0, -1.0, 0.0, 1.0, 2.0], "stress_GPa": [-2.05, -0.99, 0.0, 0.94, 1.82], "volume_change_per_unit_strain": 0.93, "band_gap_eV": [1.398, 1.384, 1.364, 1.24, 1.119], "charge_0": {"change_in_formation_energy_meV": [-3, 1, 0, -5, -15], "mean_distance_from_Cd_to_its_3_nearest_P_Å": [2.525, 2.532, 2.54, 2.548, 2.557], "mean_distance_from_S_to_its_3_nearest_In_Å": [2.583, 2.59, 2.599, 2.607, 2.616]}}, "uniaxial_stress_along_[1 1 0]_unless_another_is_named": {"strain_%": [-1.0, 0.0, 1.0], "stress_GPa": [-0.97, 0.0, 0.94], "volume_change_per_unit_strain": 0.46, "band_gap_eV": [1.339, 1.364, 1.302], "charge_0": {"direction": ["[1 -1 0]", null, "[1 1 0]"], "change_in_formation_energy_meV": [0, 0, -3], "mean_distance_from_Cd_to_its_3_nearest_P_Å": [2.537, 2.54, 2.545], "mean_distance_from_S_to_its_3_nearest_In_Å": [2.596, 2.599, 2.605]}}}, "run_times": ["HSE06 relaxation and search for lower states of the perfect supercell, in the DFT code (256 atoms): 72 s on one H200.", "HSE06 relaxation and search for lower states, in the DFT code (256 atoms): 95 s on one H100.", "HSE06 relaxations and searches for lower states under strain of the perfect supercell, in the DFT code, 4 runs (256 atoms): 112 to 225 s each on one H200.", "HSE06 relaxations and searches for lower states under strain, in the DFT code (256 atoms): 538 s on one H100.", "DD-r²SCAN relaxation and search for lower states of the perfect supercell, in the DFT code (256 atoms): 83 s on one H200.", "DD-r²SCAN relaxation and search for lower states, in the DFT code (256 atoms): 96 s on one H100.", "r²SCAN relaxation and search for lower states of the perfect supercell, in the DFT code (256 atoms): 167 s on 32 vCPUs (AMD EPYC).", "r²SCAN relaxation and search for lower states, in the DFT code (256 atoms): 293 s on 32 vCPUs (Intel Xeon 6975P-C)."]}